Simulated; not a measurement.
{"formula": "La2B5", "space_group": "P2_1/c", "property": "plasma frequency and Fermi velocity", "method": {"name": "r²SCAN", "program": "The DFT code and BoltzTraP2 26.3.1", "known_error": "In our tests on 28 metals, its plasma frequencies missed the measured ones by 13% in the median and were mostly too high, most of all in the magnets Fe and FeSn, at 1.7 and 2.6 times the measured."}, "notes": ["BoltzTraP2 interpolated the bands from 3136 irreducible k-points. The sums over the Fermi surface are at 300 K, without spin–orbit coupling. The plasma frequency is Drude's, unscreened. All electrons are taken to have one mean free path λ, which isn't calculated. Correlations that make electrons heavier are left out.", "These are the figures of the magnetic order that is given, and can change much with that order."], "caution": "The crystal's structure or ground state is in some doubt; see the notes after the results.", "values": {"plasma_frequency_eV": 2.14, "rms_fermi_velocity_1e5_m_per_s": 2.99, "resistivity_times_mean_free_path_1e-16_ohm_m2": 35.1, "lowest_plasma_frequency_eV": 1.99, "highest_plasma_frequency_eV": 2.34, "resistivity_times_mean_free_path_along_best_axis_1e-16_ohm_m2": 28.8, "resistivity_times_mean_free_path_along_worst_axis_1e-16_ohm_m2": 41.1, "spin_polarisation_of_current_percent": 11}, "structure": {"cell": {"a": 7.366, "b": 7.413, "c": 7.443, "beta": 99.18}, "sites": [["La", "4e", 0.2357, 0.1868, 0.1409], ["La", "4e", 0.2357, 0.6811, 0.27], ["B", "4e", 0.0868, 0.5014, 0.9455], ["B", "4e", 0.3211, 0.5005, 0.972], ["B", "4e", 0.4978, 0.5404, 0.83], ["B", "4e", 0.4988, 0.1697, 0.4589], ["B", "4e", 0.4998, 0.5949, 0.5948]], "relaxed_in": "r²SCAN", "starting_structure": "a guess, made by putting other elements into another crystal's structure, and relaxing or resizing it with learned potentials"}, "ground_state": {"method": "r²SCAN", "program": "dft", "energy_above_hull_meV_per_atom": 14, "magnetic_order": "ferromagnetic", "kind_of_order_is_decided_in_this_method": false}, "notes_on_the_results": {"notes": ["The plasma frequency is 2.34 eV at 10° from [10−1], 2.07 at 10° from [101] and 1.99 along b, with a root mean square of 2.14.", "The resistivity times λ is 28.8 × 10⁻¹⁶ Ω m² at 5° from [10−1], 38.0 at 5° from [101] and 41.1 along b, with a harmonic mean of 35.1.", "The mean plasma frequency is 1.59 eV for the majority spin and 1.43 eV for the minority spin, which add in squares. In these sums the two spins have 0.17 and 0.11 states per eV and atom, with root-mean-square velocities of 2.90 and 3.12 × 10⁵ m/s. With one relaxation time, the current's spin polarisation is 11%, in favour of the majority spin.", "The remaining notes are on the crystal's structure and ground state.", "The magnetic order is undecided, since a rougher run with opposed spins, which are slight within the atomic spheres, ended near or below parallel spins and wasn't followed up. DFT often gives a metal weak moments that the real one lacks, so this one's may not be real."]}, "run_times": {"this_property": ["r²SCAN single point with band energies, 14 runs (28 atoms, 224 k-points, spin-polarised): from 59 s (bands at 161 k-points) to 4.0 min (bands at 320 k-points) on 16 vCPUs, summing to 28 min.", "BoltzTraP2, band interpolation and Boltzmann transport, 5 runs (28 atoms): from 4 s (14 bands, 63 irreducible k-points) to 89 s (15 bands, 3,136 irreducible k-points) on 4 vCPUs, summing to 1.9 min.", "Together these used 7.7 vCPU-hours."]}}